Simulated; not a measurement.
{"formula": "Ba2PtSi", "space_group": "P2_1/m", "property": "Bader charges", "method": {"name": "r²SCAN, with Bader's analysis of the density", "program": "our DFT code", "known_error": "In our tests on over 100 crystals, our DFT code's and VASP's mean charges of an element differed by 0.01 e in the median, and by about 0.3 e at most, in perchlorates, where our DFT code's match a calculation with all the electrons."}, "notes": ["Sites are numbered by element in the order of the structure's list, and are given only where an element's atoms differ by 0.05 e or more.", "A Bader charge is not an oxidation state: in a salt it's usually smaller, and in an alloy it also counts how the atoms share the space.", "Our own script averages the atoms' charges, and gives any maximum of the density on a bond between two like atoms of a non-metal or metalloid to those atoms.", "Electrons between the atoms, as in an electride, count as an atom's unless the density has a maximum there.", "The values leave out spin–orbit coupling."], "values": {"mean_charges_e": {"Ba": 1.16, "Pt": -1.77, "Si": -0.54}, "charges_of_unlike_sites_e": {"Ba1": 1.13, "Ba2": 1.19}, "mean_basin_volumes_Å3": {"Ba": 30.4, "Pt": 35.5, "Si": 28.8}}, "structure": {"cell": {"a": 5.97, "b": 4.553, "c": 9.346, "beta": 99.68}, "sites": [["Ba", "2e", 0.2265, 0.25, 0.4348], ["Ba", "2e", 0.7261, 0.25, 0.9167], ["Pt", "2e", 0.1828, 0.25, 0.773], ["Si", "2e", 0.7044, 0.25, 0.264]], "relaxed_in": "r²SCAN", "starting_structure": "a guess, made by putting other elements into a known structure and scaling its cell"}, "ground_state": {"method": "r²SCAN", "program": "our DFT code", "energy_above_hull_meV_per_atom": 71, "magnetic_order": "none"}, "run_times": {"this_property": ["Our DFT code, r²SCAN single point with Bader charges (8 atoms, 392 k-points): 12 s on 16 vCPUs (AMD EPYC)."]}}